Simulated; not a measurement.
{"material": "amorphous As₄₃Si₈Se₂₆.₉S₂₂.₁", "family": "chalcogenide glasses", "design": {"Ge": 0, "As": 43, "Sb": 0, "Si": 8, "Ga": 0, "chalcogens": {"Se": 55, "S": 45}}, "nominal_atomic_percent": {"As": 43, "Si": 8, "Se": 26.95, "S": 22.05}, "method": "One small cell of this glass, which a learned potential quenched from the melt. r²SCAN-D3 in the DFT code relaxed the atoms without spin, in a cell whose volume the potential had set, and HSE06 was run on the result. A gap lies between a cell's highest filled and lowest empty levels at Γ. The gap without tail states leaves about four orbitals per hundred atoms out of each band. The formation energy is from the elements' crystals, with no correction. The quench is many orders of magnitude faster than any real melt's, and the glass has no hydrogen or pores, so a deposited film may be denser or lighter. This composition may crystallise or unmix when it is really melted. In tests r²SCAN-D3 lowered the potential's resting cells by 20 to 75 meV/atom, so the potential's structures are approximate.", "check_against_measurements": "None of these values has been checked against measurements.", "atoms_in_the_cell": {"As": 34, "S": 17, "Se": 21, "Si": 6}, "shows_crystalline_order": false, "formation_energy_ev_per_atom": -0.125, "r2scan_gap_ev": 0.696, "r2scan_gap_without_tail_states_ev": 1.774, "hse06_gap_ev": 1.017, "hse06_gap_without_tail_states_ev": 2.273, "relaxation": {"converged": true, "steps": 30, "energy_change_ev": -2.337, "largest_force_left_ev_per_angstrom": 0.035}, "structure_from_the_learned_potential": {"cubic_cell_side_angstrom": 13.195, "positions_angstrom": {"As": [[3.492, 11.714, 3.296], [2.504, 8.306, 4.567], [1.136, 0.502, 8.286], [6.918, 10.37, 5.172], [9.152, 9.615, 6.043], [9.507, 2.428, 4.75], [1.825, 2.816, 9.014], [1.965, 9.41, 8.153], [6.032, 7.913, 11.556], [13.023, 2.445, 5.384], [12.855, 7.23, 9.45], [3.362, 0.985, 3.067], [3.819, 6.987, 1.194], [6.853, 12.512, 6.554], [3.783, 6.812, 6.021], [4.199, 8.291, 8.005], [0.855, 6.655, 3.645], [3.863, 8.791, 12.596], [1.336, 6.93, 1.213], [1.968, 2.764, 0.029], [3.343, 6.251, 9.261], [1.19, 4.372, 6.205], [4.903, 1.043, 1.101], [1.194, 1.412, 1.995], [5.767, 2.667, 5.587], [8.208, 9.55, 1.925], [5.753, 12.243, 11.009], [1.564, 10.313, 5.878], [4.496, 8.531, 3.057], [7.915, 3.749, 2.178], [12.177, 4.875, 8.734], [10.41, 9.688, 3.1], [3.859, 12.536, 12.677], [0.82, 12.418, 0.848]], "S": [[10.076, 6.953, 11.774], [0.695, 7.657, 7.485], [6.884, 6.944, 0.254], [4.142, 3.132, 0.597], [2.867, 3.113, 7.034], [8.446, 4.145, 11.7], [6.603, 0.722, 4.769], [4.668, 10.63, 0.509], [11.554, 10.735, 8.424], [11.893, 3.971, 10.797], [9.443, 2.129, 2.507], [9.922, 5.297, 8.613], [10.085, 12.737, 10.509], [3.705, 2.724, 10.292], [12.302, 10.072, 11.68], [9.377, 5.442, 1.716], [11.576, 8.785, 1.399]], "Se": [[2.256, 4.73, 4.067], [6.572, 2.732, 7.852], [3.457, 11.754, 5.729], [6.717, 1.242, 11.036], [11.285, 4.051, 4.933], [1.63, 6.887, 10.832], [5.162, 5.833, 10.754], [8.152, 8.364, 7.829], [5.663, 6.995, 4.514], [0.549, 13.035, 10.538], [7.717, 4.165, 4.683], [0.628, 4.646, 0.853], [7.844, 10.255, 9.232], [7.546, 11.505, 3.157], [4.437, 12.666, 8.97], [1.213, 11.073, 2.819], [11.59, 12.551, 1.09], [9.766, 7.841, 4.536], [12.259, 1.492, 7.487], [9.21, 12.95, 6.914], [8.85, 10.565, 13.021]], "Si": [[11.117, 10.495, 0.201], [8.663, 5.871, 12.946], [10.085, 5.098, 10.714], [11.932, 11.667, 10.309], [5.23, 1.591, 9.327], [9.626, 11.624, 8.73]]}}, "structure_relaxed_by_dft": {"cubic_cell_side_angstrom": 13.195, "positions_angstrom": {"As": [[3.905, 11.614, 3.333], [2.402, 7.942, 4.569], [1.254, 0.569, 8.355], [7.212, 10.234, 5.369], [9.53, 9.765, 6.138], [9.17, 1.76, 3.754], [1.554, 2.851, 9.224], [1.699, 9.314, 7.913], [5.627, 8.199, 11.348], [12.641, 1.738, 5.536], [12.559, 7.46, 9.45], [3.641, 0.865, 3.202], [3.939, 7.071, 1.23], [6.95, 12.127, 7.002], [3.683, 6.502, 6.12], [3.913, 8.202, 7.955], [0.724, 6.411, 3.503], [3.798, 9.069, 12.848], [1.469, 6.803, 1.183], [2.126, 2.517, 0.248], [2.936, 6.342, 9.36], [0.445, 3.969, 5.968], [5.215, 1.028, 1.279], [1.432, 1.282, 2.305], [4.767, 1.802, 6.288], [8.513, 9.601, 2.184], [5.722, 12.49, 10.938], [1.46, 10.048, 5.58], [4.414, 8.44, 3.209], [7.922, 3.729, 1.446], [12.245, 4.98, 8.947], [10.723, 9.761, 3.296], [4.187, 12.535, 12.864], [1.077, 12.454, 0.876]], "S": [[9.917, 7.222, 11.4], [0.314, 7.604, 7.377], [6.801, 7.464, 13.153], [4.319, 2.955, 0.613], [2.302, 3.475, 7.169], [8.045, 4.577, 11.335], [6.364, 0.436, 5.402], [5.181, 10.639, 0.541], [11.828, 10.935, 8.513], [11.601, 4.142, 10.948], [9.521, 2.141, 1.523], [10.026, 5.26, 8.362], [10.485, 12.903, 10.738], [3.474, 3.001, 10.432], [12.503, 10.119, 11.844], [9.185, 5.661, 1.32], [11.878, 8.847, 1.558]], "Se": [[1.772, 4.344, 3.975], [5.972, 3.354, 7.686], [3.435, 11.321, 5.731], [6.7, 1.449, 10.971], [10.79, 3.143, 4.93], [1.385, 7.557, 10.763], [4.68, 6.023, 10.945], [9.079, 8.479, 8.118], [5.543, 6.783, 4.604], [1.044, 12.787, 10.57], [7.609, 3.59, 3.836], [1.107, 4.688, 0.104], [8.295, 10.293, 9.427], [7.814, 11.543, 3.435], [4.373, 0.225, 8.46], [1.823, 10.77, 2.457], [11.879, 12.526, 1.369], [10.144, 7.896, 4.722], [12.191, 1.574, 7.922], [9.163, 13.155, 7.261], [9.063, 10.653, 0.088]], "Si": [[11.327, 10.553, 0.368], [8.454, 6.265, 12.611], [9.863, 5.271, 10.477], [12.249, 11.733, 10.447], [5.157, 2.109, 9.421], [9.928, 11.854, 8.938]]}}, "run_times": ["a learned potential's quench at 0.5 K/ps in LAMMPS, 4 melts to a run, 4 runs (400 to 401 atoms): 7,707 to 7,886 s each on 4 vCPUs (AMD EPYC).", "a learned potential's quench of 6 small cells in LAMMPS (78 atoms): 260 s on 4 vCPUs (AMD EPYC).", "r²SCAN-D3 relaxation, 6 runs (78 to 80 atoms): 137 to 705 s each on 16 vCPUs (AMD EPYC, Intel Xeon).", "r²SCAN-D3 single point, 6 runs (78 to 80 atoms): 8 to 18 s each on 16 vCPUs (AMD EPYC, Intel Xeon).", "HSE06 single point, 6 runs (78 to 80 atoms): 29 to 44 s each on 16 vCPUs (AMD EPYC, Intel Xeon)."]}